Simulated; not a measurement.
{"formula": "Ba6BiPo2I3", "space_group": "C2/m", "property": "plasma frequency and Fermi velocity", "method": {"name": "r²SCAN+rVV10", "program": "The DFT code and BoltzTraP2 26.3.1", "known_error": "In our tests on 28 metals, its plasma frequencies missed the measured ones by 13% in the median and were mostly too high, most of all in the magnets Fe and FeSn, at 1.7 and 2.6 times the measured."}, "notes": ["BoltzTraP2 interpolated the bands from 904 irreducible k-points. The sums over the Fermi surface are at 300 K, without spin–orbit coupling. The plasma frequency is Drude's, unscreened. All electrons are taken to have one mean free path λ, which isn't calculated. Correlations that make electrons heavier are left out.", "The remaining notes are on the crystal's structure and ground state.", "Nearly all the compounds of Po from which the hull is built are copies of like elements' compounds, so a missing competing phase is likelier than usual."], "structure": {"cell": {"a": 8.738, "b": 15.127, "c": 8.534, "beta": 109.94}, "sites": [["Ba", "4i", 0.2476, 0, 0.7619], ["Ba", "8j", 0.2422, 0.1636, 0.2362], ["Bi", "2a", 0, 0, 0], ["Po", "4g", 0, 0.3337, 0], ["I", "2d", 0, 0.5, 0.5], ["I", "4h", 0, 0.169, 0.5]], "relaxed_in": "r²SCAN+rVV10", "starting_structure": "a guess, made by putting other elements into another crystal's structure, with its cell estimated from like compounds, by learned potentials and a fit to DFT's volumes"}, "values": {"plasma_frequency_eV": 3.0, "rms_fermi_velocity_1e5_m_per_s": 6.37, "resistivity_times_mean_free_path_1e-16_ohm_m2": 35.6, "lowest_plasma_frequency_eV": 2.94, "highest_plasma_frequency_eV": 3.03, "resistivity_times_mean_free_path_along_best_axis_1e-16_ohm_m2": 34.9, "resistivity_times_mean_free_path_along_worst_axis_1e-16_ohm_m2": 36.5}, "ground_state": {"method": "r²SCAN+rVV10", "program": "dft", "energy_above_hull_meV_per_atom": 0, "magnetic_order": "none"}, "notes_on_the_results": {"notes": ["The plasma frequency is 3.03 eV along b, 3.02 at 13° from a and 2.94 at 13° from the normal to the ab plane, with a root mean square of 3.00. On their own k-mesh, these sums have 0.37 states per eV and atom at the Fermi level.", "The resistivity times λ is 34.9 × 10⁻¹⁶ Ω m² along b, 35.3 at 7° from a and 36.5 at 7° from the normal to the ab plane, with a harmonic mean of 35.6."]}, "run_times": {"this_property": ["r²SCAN+rVV10 single point with band energies, 7 runs (12 atoms, 100 k-points): from 44 s (bands at 46 k-points) to 3.9 min (bands at 904 k-points) on 16 vCPUs (Intel Xeon), summing to 14 min.", "BoltzTraP2, band interpolation and Boltzmann transport, 4 runs (12 atoms): from 2 s (5 bands, 46 irreducible k-points) to 8 s (6 bands, 904 irreducible k-points) on 4 vCPUs (Intel Xeon), summing to 18 s.", "Together these used 3.7 vCPU-hours."]}}